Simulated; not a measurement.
{"formula": "BaTeF6", "space_group": "P2_1/c", "property": "effective masses", "method": {"name": "r²SCAN without spin–orbit coupling or phonons, as the bare bands' conductivity masses, averaged over each edge's carriers at 300 K", "program": "The DFT code and BoltzTraP2 26.3.1"}, "notes": ["A carrier's mass is the harmonic mean over directions.", "The distance to the next band is the least at one k-point, among the states within 0.1 eV of the edge.", "Spin–orbit coupling on its heavy atoms can change the masses markedly.", "Coordinates of k are in the reciprocal axes of the conventional cell.", "The remaining notes are on the crystal's structure and ground state.", "The gap of a halide in r²SCAN is typically 25 to 35% too narrow, by our tests.", "With spin–orbit coupling a gap in r²SCAN is usually too narrow, so it needn't be nearer the real one than the gap without."], "caution": "Some of these results are doubtful; see the notes after them.", "values": {"electron_mass_mₑ": 3.0, "electron_masses_by_direction_mₑ": {"at 8° from c": 1.5, "at 8° from the normal to the bc plane": 4.8, "along b": 9.9}, "electron_density_of_states_mass_mₑ": 5.9, "effective_density_of_conduction_states_at_300_K_per_cm3": 3.6e+20, "conduction_bottom_at": "zone-boundary point k = (0.5, 0, 0)", "distance_to_the_next_conduction_band_eV": 0.0, "hole_mass_mₑ": 3.4, "hole_masses_by_direction_mₑ": {"at 3° from c": 1.6, "at 3° from the normal to the bc plane": 4.5, "along b": 15}, "hole_density_of_states_mass_mₑ": 3.7, "effective_density_of_valence_states_at_300_K_per_cm3": 1.8e+20, "valence_top_at": "zone-boundary point k = (0.5, 0, 0)", "distance_to_the_next_valence_band_eV": 0.0}, "structure": {"cell": {"a": 4.675, "b": 12.77, "c": 8.638, "beta": 101.3}, "sites": [["Ba", "4e", 0.1531, 0.0056, 0.2889], ["Te", "4e", 0.41, 0.7253, 0.5368], ["F", "4e", 0.1376, 0.6016, 0.4901], ["F", "4e", 0.2226, 0.1942, 0.4505], ["F", "4e", 0.213, 0.7047, 0.8348], ["F", "4e", 0.2947, 0.5518, 0.0855], ["F", "4e", 0.3557, 0.1179, 0.8259], ["F", "4e", 0.428, 0.1543, 0.1196]], "relaxed_in": "r²SCAN", "starting_structure": "a guess, made by putting other elements into another crystal's structure, and relaxing or resizing it with learned potentials"}, "ground_state": {"method": "r²SCAN", "program": "dft", "energy_above_hull_meV_per_atom": 0, "magnetic_order": "none"}, "notes_on_the_results": {"notes": ["The remaining notes are on the crystal's structure and ground state.", "The ground state's band edges weren't searched for again with spin–orbit coupling, so its gap with that may be too wide."], "on_the_method": {"known_error": "We have no test on bands as narrow as its electrons' and holes', whose masses depend strongly on the functional, and whose real carriers often hop as small polarons."}}, "run_times": {"this_property": ["r²SCAN single point with band energies, 5 runs (32 atoms, 20 k-points): from 20 s (bands at 42 k-points) to 95 s (bands at 320 k-points) on 16 vCPUs (AMD EPYC), summing to 4.8 min.", "r²SCAN single point with band energies (32 atoms, 20 k-points, bands at 1 k-point): 20 s on 4 vCPUs (AMD EPYC).", "BoltzTraP2, band interpolation and Boltzmann transport (32 atoms, 10 bands, 536 irreducible k-points): 5 s on 4 vCPUs (AMD EPYC).", "Together these used 78 vCPU-minutes."]}}